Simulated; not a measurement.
{"subject": "Segregation of Sb to the Σ5 (210)[001] symmetric tilt boundary of Mo (bcc)", "series": ["Guests at the Σ5 (210)[001] symmetric tilt boundary of Mo (bcc), in which the guest changes", "Sb at the grain boundaries of Mo (bcc), in which the boundary changes", "Sb at the Σ5 (210)[001] symmetric tilt boundary of bcc metals, in which the host changes"], "method": "Plane-wave PAW r²SCAN, at a cutoff of 450 eV, with no spin–orbit coupling, zero-point energy or entropy. The periodic cell has 146 sites and one guest for every 0.89 nm² of the boundary, 7.0 Å from its images. Its size is fixed, and its second boundary, whose atoms are held, is 13.1 Å away. The learned potential PET-MAD proposed forms at the boundary from 38 starts. r²SCAN relaxed 7 of those forms, mostly the likeliest to be lowest. The perfect crystal, in a cell of 128 sites, was searched likewise. The starts had the guest both on sites and in holes, and an atom that it replaces goes to the perfect crystal. A guest beside a vacancy wasn't tried, and a large one may lie lower there. Relaxations ran to 0.015 eV/Å, looser than the program's default, on 4 k-points with a Gaussian smearing of 0.25 eV. Each energy is a single point on 24 k-points, at a smearing of 0.15 eV, with a search for lower electronic states, extrapolated to no smearing. In those the program solves a few k-points and interpolates to the rest, which isn't its default, and the search's trials take a coarser mesh. The other cells' meshes are about as dense. The other methods are such single points on r²SCAN's lowest structures, scaled to their own volume of Mo: PBEsol (300 eV, lengths × 0.9932) and RPBE (300 eV, lengths × 1.008). Neighbours are an element's atoms up to 1.25 times as far as its nearest. A segregation energy is a form's energy less that of the guest's lowest form in the perfect crystal, so a negative one means that the boundary binds it. Whether the guest would dissolve or precipitate isn't tested.", "known_errors": "In our tests on 14 cases in metals, twice the area moved the lowest segregation energy by 0.04 eV on average (6% of the mean size, and at most 0.20 eV), and the change in the work of separation by 0.05 eV on average (5% of the mean size, and at most 0.39 eV). Harder searches on other potentials found a form over 0.05 eV lower, in the bulk or at the boundary, in none of 40 random cases, and on the faces in 1 of 40.", "lab_check": "This sort missed its lab check, of segregation energies in metals. Differences between guests' enthalpies in one metal were off by 0.43 eV, or 139% of their measured size. The median of three of our higher-energy boundaries stood for a polycrystal. Ours is the lowest site's energy at 0 K, while a measurement is made hot, and averages over many sites.", "clean_boundary": {"method": "r²SCAN", "crystal": "bcc", "sigma": 5, "disorientation_deg": 36.87, "energy_J_m2": 2.16, "excess_volume_A": 0.24, "work_of_separation_J_m2": 4.6, "roomiest_hole_radius_A": 2.07, "roomiest_hole_radius_in_the_bulk_A": 1.76, "repeat_in_coincidence_cells": 4, "found_by": "A search of 8,089 trials on interatomic potentials, ranked by the learned PET-MAD, varied the grains' slide, the boundary's number of atoms and its repeat, at the crystal's composition. r²SCAN relaxed the lowest candidates, and this is the lowest of those that ended soundly, or the simplest that ties with it. Another form lies within 3% of its energy."}, "in_the_perfect_crystal": [{"form": "in place of Mo", "r²SCAN": {"site_without_the_guest": {"neighbours": "14 Mo at a mean 2.91 Å", "Voronoi_volume_A3": 15.6}, "guest_to_neighbours_A": {"Mo": [2.79, 2.79, 2.79, 2.79, 2.8, 2.8, 2.8, 2.8, 3.15, 3.15, 3.15, 3.15, 3.15, 3.15]}, "guest_Voronoi_volume_A3": 16.5, "largest_move_of_the_host_A": 0.07, "guest_Bader_charge_e": -0.5}}], "at_the_boundary": [{"form": "in place of Mo, 1.4 Å from the plane (the roomiest site)", "such_places_per_nm2": 2.25, "r²SCAN": {"site_without_the_guest": {"neighbours": "15 Mo at a mean 3.06 Å", "Voronoi_volume_A3": 18.1}, "guest_off_that_site_A": 0.31, "guest_to_neighbours_A": {"Mo": [2.86, 2.87, 2.88, 2.93, 2.95, 3.09, 3.12, 3.13, 3.13, 3.15, 3.17, 3.18, 3.18, 3.56, 3.56]}, "guest_Voronoi_volume_A3": 19.3, "largest_move_of_the_host_A": 0.12, "guest_Bader_charge_e": -0.51, "segregation_energy_eV": -0.77}}, {"form": "in place of Mo, 1.4 Å from the plane", "such_places_per_nm2": 2.25, "r²SCAN": {"site_without_the_guest": {"neighbours": "14 Mo at a mean 3.03 Å", "Voronoi_volume_A3": 17.8}, "guest_off_that_site_A": 0.34, "guest_to_neighbours_A": {"Mo": [2.87, 2.87, 2.89, 2.94, 2.94, 3.09, 3.1, 3.13, 3.14, 3.15, 3.17, 3.17, 3.18, 3.56, 3.56]}, "guest_Voronoi_volume_A3": 19.3, "largest_move_of_the_host_A": 0.43, "guest_Bader_charge_e": -0.51, "segregation_energy_eV": -0.73}}, {"form": "in place of Mo, 1.5 Å from the plane", "such_places_per_nm2": 2.25, "r²SCAN": {"site_without_the_guest": {"neighbours": "14 Mo at a mean 3.02 Å", "Voronoi_volume_A3": 17.6}, "guest_off_that_site_A": 0.38, "guest_to_neighbours_A": {"Mo": [2.86, 2.86, 2.87, 2.91, 2.95, 3.07, 3.12, 3.13, 3.15, 3.15, 3.18, 3.18, 3.19, 3.55, 3.57]}, "guest_Voronoi_volume_A3": 19.2, "largest_move_of_the_host_A": 0.7, "guest_Bader_charge_e": -0.5, "segregation_energy_eV": -0.71}}, {"form": "in place of Mo, on the plane", "such_places_per_nm2": 2.25, "r²SCAN": {"site_without_the_guest": {"neighbours": "9 Mo at a mean 2.75 Å", "Voronoi_volume_A3": 16.4}, "guest_off_that_site_A": 0.42, "guest_to_neighbours_A": {"Mo": [2.64, 2.69, 2.69, 2.72, 2.73, 2.77, 2.86, 2.89, 2.95, 3.23]}, "guest_Voronoi_volume_A3": 17.0, "largest_move_of_the_host_A": 0.49, "guest_Bader_charge_e": -0.51, "segregation_energy_eV": -0.68}}, {"form": "in place of Mo, 1.5 Å from the plane", "such_places_per_nm2": 2.25, "r²SCAN": {"site_without_the_guest": {"neighbours": "14 Mo at a mean 3.01 Å", "Voronoi_volume_A3": 17.5}, "guest_off_that_site_A": 0.41, "guest_to_neighbours_A": {"Mo": [2.86, 2.86, 2.88, 2.91, 2.94, 3.07, 3.12, 3.14, 3.15, 3.15, 3.17, 3.18, 3.18, 3.55, 3.57]}, "guest_Voronoi_volume_A3": 19.2, "largest_move_of_the_host_A": 1.06, "guest_Bader_charge_e": -0.5, "segregation_energy_eV": -0.68}}, {"form": "in place of Mo, 0.3 Å from the plane", "such_places_per_nm2": 2.25, "r²SCAN": {"site_without_the_guest": {"neighbours": "9 Mo at a mean 2.73 Å", "Voronoi_volume_A3": 15.8}, "guest_to_neighbours_A": {"Mo": [2.64, 2.69, 2.69, 2.72, 2.73, 2.77, 2.86, 2.89, 2.94, 3.23]}, "guest_Voronoi_volume_A3": 16.9, "largest_move_of_the_host_A": 0.16, "guest_Bader_charge_e": -0.51, "segregation_energy_eV": -0.68}}, {"form": "in place of Mo, 2.5 Å from the plane (the tightest site)", "such_places_per_nm2": 2.25, "r²SCAN": {"site_without_the_guest": {"neighbours": "13 Mo at a mean 2.85 Å", "Voronoi_volume_A3": 15.2}, "guest_to_neighbours_A": {"Mo": [2.69, 2.7, 2.71, 2.72, 2.82, 2.82, 2.87, 2.87, 2.96, 3.09, 3.1, 3.15, 3.23]}, "guest_Voronoi_volume_A3": 16.2, "largest_move_of_the_host_A": 0.14, "guest_Bader_charge_e": -0.51, "segregation_energy_eV": -0.17}}], "lowest_form": {"segregation_energy_eV": {"r²SCAN": -0.77, "PBEsol": -0.73, "RPBE": -0.75}, "agreement": "The methods agree on the sign. In r²SCAN, PBEsol and RPBE the boundary binds the guest. They span 0.04 eV, or 5% of the largest."}, "cohesion": {"method": "The cell is parted at the weakest cut that was found for the clean boundary (others may be as weak) by 13 Å of vacuum, with a dipole correction, and relaxed. The change in the work of separation is the guest's energy on the faces less that in its lowest form at the boundary (Rice and Wang's measure), so a positive one strengthens it and a negative one embrittles it. This is ideal brittle parting, with no plasticity, and it matters only as far as the guest gathers there. r²SCAN relaxed 4 of the potential's forms on the faces. Some places that would also draw an added Mo atom out of the perfect crystal aren't counted for an added guest.", "lab_check": "This sort passed its lab check, of the sign of a guest's effect on cohesion in metals. Most of those measurements are loose, and the size of the change is unchecked.", "with_the_guest_in_its_lowest_form_on_or_just_under_either_face": {"form": "added, 0.9 Å beyond the outermost plane of a face", "r²SCAN": {"guest_to_neighbours_A": {"Mo": [2.8, 2.8, 2.91, 2.93, 3.07, 3.2]}, "largest_move_of_the_host_A": 0.11, "guest_Bader_charge_e": -0.6, "change_in_work_function_eV": 0.16, "segregation_energy_eV": -3.64}, "change_in_work_of_separation_eV_per_guest": {"r²SCAN": -2.87, "PBEsol": -2.71, "RPBE": -2.7}, "at_this_coverage": {"r²SCAN": {"J_m2": -0.52, "percent_of_the_clean_work": -11.3}}, "agreement": "The methods agree on the sign. In r²SCAN, PBEsol and RPBE it lowers the work of separation of the boundary. They span 0.17 eV, or 6% of the largest."}, "with_the_guest_left_where_that_cut_finds_it": {"form": "in place of Mo, 0.8 Å beneath the outermost plane of a face, though open to the vacuum", "r²SCAN": {"site_without_the_guest": {"neighbours": "10 Mo at a mean 2.86 Å"}, "guest_off_that_site_A": 0.44, "guest_to_neighbours_A": {"Mo": [2.82, 2.83, 2.86, 2.86, 3.03, 3.03, 3.13, 3.13, 3.37, 3.43]}, "largest_move_of_the_host_A": 0.12, "guest_Bader_charge_e": -0.53, "change_in_work_function_eV": -0.08, "segregation_energy_eV": -2.7}, "change_in_work_of_separation_eV_per_guest": {"r²SCAN": -1.93, "PBEsol": -1.86, "RPBE": -1.82}, "at_this_coverage": {"r²SCAN": {"J_m2": -0.35, "percent_of_the_clean_work": -7.6}}, "agreement": "The methods agree on the sign. In r²SCAN, PBEsol and RPBE it lowers the work of this parting, which isn't the easiest. They span 0.11 eV, or 6% of the largest."}}, "structure": {"about": "The lowest form at the boundary, relaxed in r²SCAN, in Å, from the guest outwards. The boundary is normal to z.", "cell": [[12.603, 0.0, 0.0], [0.0, 7.045, 0.0], [0.0, 0.0, 26.192]], "atoms": "Sb 0.00 0.00 0.00; Mo 1.65 2.34 0.06; Mo -1.59 2.39 0.08; Mo -1.61 -2.04 -1.24; Mo 1.17 -2.38 1.25; Mo 1.71 -2.01 -1.31; Mo -3.06 0.08 -0.35; Mo -1.45 -2.36 1.42; Mo -1.55 0.80 -2.59; Mo 1.61 0.12 2.68; Mo -0.02 2.28 2.17; Mo -1.65 0.15 2.71; Mo 3.15 0.10 -0.40; Mo 1.62 0.81 -2.62; Mo 0.03 -1.27 -3.32; Mo 0.04 2.95 -1.98; Mo -0.02 -1.94 3.60; Mo 3.12 2.29 2.14; Mo -3.13 2.31 2.15; Mo 3.67 -2.35 0.99; Mo -3.93 -2.26 1.10; Mo -3.14 2.94 -1.96; Mo -3.11 -1.27 -3.34; Mo 3.20 2.94 -1.99; Mo 3.19 -1.28 -3.37; Mo -0.02 0.83 4.87; Mo 0.03 1.53 -4.74; Mo 3.09 -1.97 3.48; Mo -3.15 -1.96 3.56; Mo -4.74 2.29 0.05; Mo 4.76 2.25 0.04; Mo -4.71 -1.97 -1.36; Mo 4.77 -1.96 -1.38; Mo 1.53 2.96 4.18; Mo 4.75 0.03 2.50; Mo -1.58 2.96 4.20; Mo -4.78 0.07 2.53; Mo -4.70 0.81 -2.62; Mo -1.54 -3.41 -4.04; Mo 4.77 0.81 -2.65; Mo 1.61 -3.41 -4.06; Mo -1.55 -0.58 -5.43; Mo 1.61 -0.58 -5.45; Mo 3.13 0.82 4.80; Mo -3.17 0.83 4.83; Mo -3.12 1.53 -4.73; Mo 3.18 1.52 -4.75; Mo 1.56 -1.27 5.57; Mo -1.59 -1.26 5.59; Mo -6.25 0.13 -0.42; Mo 6.20 -2.35 0.79; Mo 0.03 -2.68 -6.14; Mo 4.70 2.95 4.13; Mo -4.73 2.95 4.14; Mo -6.30 2.32 2.11; Mo -4.69 -3.41 -4.08; Mo 4.76 -3.42 -4.11; Mo -0.02 -3.40 6.31; Mo -6.28 2.94 -2.00; Mo -6.27 -1.27 -3.38; Mo -4.69 -0.58 -5.47; Mo 1.56 1.54 6.96; Mo 4.76 -0.58 -5.50; Mo -1.59 1.54 6.97; Mo -1.55 2.26 -6.81; Mo 4.71 -1.26 5.51; Mo 1.61 2.25 -6.83; Mo -4.76 -1.26 5.53; Mo 6.29 -1.99 3.37; Mo -3.12 -2.69 -6.16; Mo 3.18 -2.69 -6.18; Mo 0.03 0.11 -7.54; Mo -0.02 -0.57 7.70; Mo 3.14 -3.40 6.25; Mo -3.17 -3.40 6.28; Mo 6.28 0.81 4.76; Mo -6.27 1.53 -4.78; Mo -3.13 0.12 -7.55; Mo 3.19 0.11 -7.58; Mo 3.13 -0.57 7.64; Mo -3.17 -0.56 7.67; Mo 4.71 1.54 6.92; Mo -4.75 1.55 6.93; Mo -4.70 2.25 -6.87; Mo -1.55 -1.97 -8.26; Mo 1.61 -1.97 -8.28; Mo 4.76 2.25 -6.90; Mo 1.56 -2.68 8.38; Mo -1.59 -2.68 8.40; Mo -6.27 -2.69 -6.19; Mo -0.02 2.26 9.09; Mo 0.02 2.95 -8.91; Mo 6.28 -3.40 6.21; Mo -1.55 0.81 -9.52; Mo 1.59 0.81 -9.55; Mo -4.69 -1.96 -8.30; Mo 4.76 -1.96 -8.34; Mo 3.14 2.26 9.03; Mo -6.27 0.11 -7.60; Mo -3.17 2.26 9.06; Mo 6.29 -0.57 7.61; Mo 1.55 0.12 9.78; Mo -3.10 2.95 -8.93; Mo -1.59 0.12 9.80; Mo 4.71 -2.67 8.33; Mo 3.17 2.95 -8.96; Mo -4.74 -2.67 8.35; Mo 0.05 -1.28 -10.49; Mo -0.02 -1.95 10.54; Mo -4.65 0.83 -9.64; Mo 4.71 0.12 9.73; Mo -4.74 0.13 9.75; Mo 4.74 0.84 -9.73; Mo -3.15 -1.25 -10.52; Mo 3.14 -1.96 10.47; Mo 3.21 -1.22 -10.57; Mo -3.16 -1.95 10.50; Mo 6.29 2.26 9.00; Mo -6.26 2.95 -8.97; Mo -1.54 -3.40 -10.95; Mo 1.56 -3.44 -10.96; Mo 1.58 2.95 11.15; Mo -1.59 2.95 11.17; Mo -0.12 1.19 -11.71; Mo 0.00 0.85 11.92; Mo 3.16 0.82 11.74; Mo -2.68 1.19 -11.87; Mo 2.37 1.10 -12.00; Mo -3.22 0.83 11.82; Mo 6.29 -1.96 10.45; Mo -6.30 -1.18 -10.59; Mo -4.68 -3.44 -10.97; Mo 4.73 2.96 11.10; Mo 4.73 -3.47 -10.99; Mo -4.76 2.96 11.13; Mo 1.53 -1.22 12.76; Mo -1.56 -1.18 12.79; Mo -5.18 1.19 -12.13; Mo 4.86 1.19 -12.29; Mo 6.29 0.81 11.71; Mo 0.01 -3.47 -13.01; Mo 4.70 -1.28 12.68; Mo -4.71 -1.25 12.72; Mo -3.18 -3.44 -13.03; Mo 3.18 -3.44 -13.04; Mo 6.29 -3.40 -13.05"}, "run_times": ["relaxations with the learned potential PET-MAD, which propose the guest's sites, 3 runs (128 to 146 atoms): 89 to 186 s each on 16 vCPUs (AMD EPYC, Intel Xeon).", "r²SCAN relaxation, 16 runs (128 to 146 atoms): 177 to 1,872 s each on 8 vCPUs (AMD EPYC, AMD EPYC 9755, Intel Xeon).", "r²SCAN single point, with a search for lower electronic states, in the DFT code, 2 runs (128 atoms): 340 to 376 s each on 16 vCPUs (AMD EPYC).", "PBEsol stresses of the perfect crystal, for its lattice, in the DFT code (1 atoms): 5 s on 16 vCPUs (AMD EPYC).", "PBEsol single point, with a search for lower electronic states, in the DFT code, 4 runs (128 to 147 atoms): 144 to 674 s each on 16 vCPUs (AMD EPYC, Intel Xeon).", "RPBE stresses of the perfect crystal, for its lattice, in the DFT code (1 atoms): 4 s on 16 vCPUs (AMD EPYC).", "RPBE single point, with a search for lower electronic states, in the DFT code, 4 runs (128 to 147 atoms): 100 to 684 s each on 16 vCPUs (AMD EPYC, Intel Xeon).", "r²SCAN single point, with a search for lower electronic states, in the DFT code (146 atoms): 43 s on one H200.", "r²SCAN single point, with a search for lower electronic states, in the DFT code, 11 runs (146 to 147 atoms): 42 to 86 s each on one H100.", "PBEsol single point, with a search for lower electronic states, in the DFT code (146 atoms): 23 s on one H100.", "PBEsol single point, with a search for lower electronic states, in the DFT code, 2 runs (146 atoms): 21 to 32 s each on one H200.", "RPBE single point, with a search for lower electronic states, in the DFT code (146 atoms): 20 s on one H100.", "RPBE single point, with a search for lower electronic states, in the DFT code, 2 runs (146 atoms): 25 to 26 s each on one H200.", "r²SCAN relaxation (146 atoms): 13 s on one H200.", "r²SCAN relaxation, 4 runs (146 to 147 atoms): 278 to 819 s each on 16 vCPUs (AMD EPYC, Intel Xeon).", "r²SCAN relaxation (146 atoms): 17 s on one H100."]}